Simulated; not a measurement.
{"material": "P-3m1 ThCu₂P₂(0001) on P4₂/nmc ZrO₂(100)", "family": "junctions of semiconductors and insulators", "design": {"substrate": "ZrO2 P4_2/nmc", "film": "ThCu2P2", "fit": 1}, "method": "One abrupt interface between two stoichiometric slabs in vacuum, at 0 K, with the film strained to the substrate. Indices are on the axes of each space group's standard setting. Each crystal was relaxed beforehand in r²SCAN+rVV10 in VASP. The learned potential PET-MAD ranked its faces and endings, and with D3 chose the arrangement, and but for magnetic metals and some other magnets set the film's thinning and inner displacements and each slab's far face, which DFT holds as they are. r²SCAN+rVV10 in our DFT code (PAW, 480 eV, dipole correction) relaxed up to 6 Å on each side of the interface, and the same atoms of each slab alone, for up to three pairs of endings. The values are those of the pair with the highest work of separation less the cost of its two cuts, which is the potential's less what the bare slabs gain in DFT. Band edges are those of the unstrained bulk crystals in HSE06, plus any spin–orbit shift from r²SCAN in VASP, lined up by the atoms' potentials in each slab's middle, and followed to the interface along any field there.", "check_against_measurements": {"summary": "The valence offsets were compared with published measurements on 103 pairs, whatever face was measured, and the conduction offsets on 40, many of them derived from measured gaps. They were 0.91 and 0.93 eV off (root mean square). Half of the valence offsets were within 0.38 eV, but 19 missed by over 1 eV, and the worst by 3.9 eV. Sorted afterwards, those with a face that is said to be made neutral by a partly filled plane, or with a warning of a field, did no better than predicting no change, and those with a gap of over 6 eV were about 1.2 eV off. The work and the dipole are unchecked. About a fifth of the library was added after this comparison: most of its magnets, ordered alloys and semimetals, every crystal of over 24 atoms, and those with Pr, Nd or a noble gas.", "properties": {"valence offset": {"bar": "missed, with a mean error in a change of 0.92 eV, against a bar of 0.35 and 1.76 for predicting no change", "least_change_taken_as_resolved": "0.95 eV"}, "conduction offset": {"bar": "missed, with a mean error in a change of 0.70 eV, against a bar of 0.35 and 1.42 for predicting no change", "least_change_taken_as_resolved": "0.95 eV"}}}, "warnings": ["Nothing tests how far the two crystals would react in time, or whether this interface could be grown. Other faces, endings or oxygen contents can give very different values."], "substrate": {"formula": "ZrO2", "space_group": "P4_2/nmc", "lattice_lengths_A": [3.596, 3.596, 5.201], "face": "(100)", "cells_in_the_ending": 1, "outer_planes_before_relaxing": "ZrO₂, ZrO₂ at 1.8 Å", "on_the_relaxed_bare_face": "each element's outermost atom lies at a depth of 0.0 Å for O and 0.3 Å for Zr", "hse06_gap_eV": 5.69, "r2scan_rvv10_gap_without_spin_orbit_coupling_eV": 4.58, "spin_orbit_coupling_included": true, "bare_ionisation_energy_eV": 7.11, "bare_electron_affinity_eV": 1.42}, "film": {"formula": "ThCu2P2", "space_group": "P-3m1", "lattice_lengths_A": [3.998, 3.998, 6.475], "face": "(0001)", "cells_in_the_ending": 1, "outer_planes_before_relaxing": "Cu, P at 0.6 Å, Th at 2.4 Å", "on_the_relaxed_bare_face": "each element's outermost atom lies at a depth of 0.0 Å for Cu, 0.2 Å for P and 2.0 Å for Th", "note": "The lattice lengths are the unstrained crystal's, and the bare levels the strained film's.", "hse06_gap_eV": 0.35, "r2scan_rvv10_gap_without_spin_orbit_coupling_eV": 0.2, "spin_orbit_coupling_included": true, "bare_ionisation_energy_eV": 4.96, "bare_electron_affinity_eV": 4.61}, "fit": "5 cells of ThCu₂P₂(0001) on 4 of ZrO₂(100), with [1-100] along [010], in 74.8 Å² and 232 atoms; the film is strained by +4.1% and +3.9% in the plane and −2.2% along its normal", "values": {"valence_offset_eV": 3.09, "conduction_offset_eV": -2.25, "work_of_separation_J_per_m2": 1.15, "shortest_distance_across_A": 2.04, "interface_dipole_eV": 0.94, "alignment": "straddling (type I), with the lower conduction edge in ThCu₂P₂ and the higher valence edge in ThCu₂P₂"}, "standard_errors": {}, "definitions": {"valence_offset_eV": "The film's valence edge less the substrate's.", "conduction_offset_eV": "The film's conduction edge less the substrate's.", "work_of_separation_J_per_m2": "The energy to part the interface into two relaxed slabs, with the film still strained.", "shortest_distance_across_A": "The shortest distance between an atom of the substrate and one of the film.", "interface_dipole_eV": "How far joining raises the film's levels against the substrate's, from where a common vacuum level puts them."}, "search": ["the learned potential PET-MAD, with D3's dispersion, relaxed 32 placings, and has a work of separation of 1.25 J/m² for this one", "ZrO₂ ends, before relaxing and in one cell of its face, in ZrO₂, ZrO₂ at 1.8 Å", "ThCu₂P₂ ends, before relaxing and in one cell of its face, in Cu, P at 0.6 Å, Th at 2.4 Å"], "other_endings": [], "bonding": "shortest distance across 2.04 Å (Cu–O, the film's atom first); contacts within 1.17 times their covalent radii and 0.7 Å of both atoms' shortest: Cu–O 6.7 per nm² at 2.04–2.18 Å, P–Zr 5.3 per nm² at 2.88–3.19 Å", "structure": {"cell_A": [[-7.192, 0.0, 0.0], [-3.596, -10.402, 0.0], [0.0, 0.0, 57.6]], "symbols": "Zr O O Zr O O Zr O O Zr O O Zr O O Zr O O Zr O O Zr O O Zr O O Zr O O Zr O O Zr O O Zr O O Zr O O Zr O O Zr O O Zr O O Zr O O Zr O O Zr O O Zr O O Zr O O Zr O O Zr O O Zr O O Zr O O Zr O O Zr O O Zr O O Zr O O Zr O O Zr O O Zr O O Zr O O Zr O O Zr O O Zr O O Zr O O Zr O O Zr O O Zr O O Zr O O Zr O O Zr O O Cu P Th P Cu Cu P Th P Cu Cu P Th P Cu Cu P Th P Cu Cu P Th P Cu Cu P Th P Cu Cu P Th P Cu Cu P Th P Cu Cu P Th P Cu Cu P Th P Cu Cu P Th P Cu Cu P Th P Cu Cu P Th P Cu Cu P Th P Cu Cu P Th P Cu Cu P Th P Cu Cu P Th P Cu Cu P Th P Cu Cu P Th P Cu Cu P Th P Cu", "substrate_atoms": 132, "positions_from_the_learned_potential_A": [[-7.19, -3.09, 7.53], [-5.39, -4.22, 7.19], [-5.39, -1.77, 7.24], [-5.39, -5.64, 8.79], [-7.19, -4.45, 9.05], [-7.19, -1.81, 9.08], [-7.19, -2.65, 11.01], [-5.39, -3.6, 11.01], [-5.4, -1.02, 10.86], [-5.39, -5.2, 12.7], [-7.19, -4.16, 12.7], [-7.19, -1.56, 12.7], [-7.19, -2.6, 14.5], [-5.39, -3.64, 14.5], [-5.39, -1.04, 14.5], [-5.39, -5.2, 16.29], [-7.19, -4.16, 16.29], [-7.19, -1.56, 16.29], [-7.19, -2.6, 18.09], [-5.39, -3.64, 18.09], [-5.39, -1.04, 18.09], [-5.39, -5.2, 19.89], [-7.19, -4.16, 19.89], [-7.19, -1.56, 19.89], [-7.19, -2.65, 21.59], [-5.39, -3.61, 21.6], [-5.38, -1.04, 21.71], [-5.38, -5.48, 23.74], [-7.13, -4.31, 23.58], [-7.29, -1.67, 23.43], [-7.18, -2.86, 25.1], [-5.34, -3.98, 25.43], [-5.45, -1.54, 25.15], [-3.6, -3.09, 7.53], [-1.8, -4.22, 7.19], [-1.8, -1.77, 7.24], [-8.99, -5.64, 8.79], [-3.59, -4.45, 9.05], [-3.6, -1.81, 9.08], [-3.59, -2.65, 11.01], [-1.8, -3.6, 11.01], [-1.8, -1.02, 10.86], [-1.8, -5.2, 12.7], [-3.6, -4.16, 12.7], [-3.6, -1.56, 12.7], [-3.6, -2.6, 14.5], [-1.8, -3.64, 14.5], [-1.8, -1.04, 14.5], [-1.8, -5.2, 16.29], [-3.6, -4.16, 16.29], [-3.6, -1.56, 16.29], [-3.6, -2.6, 18.09], [-1.8, -3.64, 18.09], [-1.8, -1.04, 18.09], [-1.8, -5.2, 19.89], [-3.6, -4.16, 19.89], [-3.6, -1.56, 19.89], [-3.59, -2.65, 21.6], [-1.79, -3.65, 21.7], [-1.83, -1.02, 21.67], [-9.0, -5.41, 23.65], [-3.65, -4.3, 23.52], [-3.51, -1.67, 23.48], [-3.57, -2.85, 25.1], [-1.83, -3.98, 25.25], [-1.73, -1.46, 25.36], [-7.19, -8.3, 7.53], [-5.39, -9.43, 7.19], [-5.39, -6.97, 7.24], [-1.8, -0.44, 8.79], [-7.19, -9.65, 9.05], [-7.19, -7.01, 9.08], [-7.19, -7.86, 11.01], [-5.39, -8.8, 11.01], [-5.4, -6.22, 10.86], [-1.8, 0.0, 12.7], [-7.19, -9.36, 12.7], [-7.19, -6.76, 12.7], [-7.19, -7.8, 14.5], [-5.39, -8.84, 14.5], [-5.39, -6.24, 14.5], [-1.8, 0.0, 16.29], [-7.19, -9.36, 16.29], [-7.19, -6.76, 16.29], [-7.19, -7.8, 18.09], [-5.39, -8.84, 18.09], [-5.39, -6.24, 18.09], [-1.8, 0.0, 19.89], [-7.19, -9.36, 19.89], [-7.19, -6.76, 19.89], [-7.19, -7.84, 21.62], [-5.38, -8.83, 21.69], [-5.4, -6.21, 21.74], [-1.79, -0.23, 23.63], [-7.24, -9.5, 23.49], [-7.19, -6.86, 23.51], [-7.18, -8.09, 25.1], [-5.42, -9.18, 25.16], [-5.35, -6.75, 25.39], [-3.6, -8.3, 7.53], [-8.99, -9.43, 7.19], [-8.99, -6.97, 7.24], [-5.39, -0.44, 8.79], [-3.59, -9.65, 9.05], [-3.6, -7.01, 9.08], [-3.59, -7.86, 11.01], [-8.99, -8.8, 11.01], [-8.99, -6.22, 10.86], [-5.39, 0.0, 12.7], [-3.6, -9.36, 12.7], [-3.6, -6.76, 12.7], [-3.6, -7.8, 14.5], [-8.99, -8.84, 14.5], [-8.99, -6.24, 14.5], [-5.39, 0.0, 16.29], [-3.6, -9.36, 16.29], [-3.6, -6.76, 16.29], [-3.6, -7.8, 18.09], [-8.99, -8.84, 18.09], [-8.99, -6.24, 18.09], [-5.39, 0.0, 19.89], [-3.6, -9.36, 19.89], [-3.6, -6.76, 19.89], [-3.59, -7.84, 21.6], [-8.99, -8.82, 21.61], [-8.99, -6.23, 21.71], [-5.39, -0.25, 23.62], [-3.54, -9.49, 23.53], [-3.6, -6.88, 23.48], [-3.58, -8.12, 25.09], [-8.95, -9.22, 25.39], [-9.05, -6.65, 25.31], [-4.2, -0.86, 50.41], [-8.99, -9.18, 50.22], [-6.59, -9.18, 48.53], [-4.19, -0.86, 46.86], [-8.99, -9.18, 46.23], [-4.19, -0.86, 44.45], [-8.99, -9.18, 43.85], [-6.59, -9.18, 42.18], [-4.19, -0.86, 40.5], [-8.99, -9.18, 39.9], [-4.19, -0.86, 38.12], [-8.99, -9.18, 37.52], [-6.59, -9.18, 35.84], [-4.19, -0.86, 34.17], [-8.99, -9.18, 33.57], [-3.93, -1.29, 31.8], [-8.74, -9.59, 31.21], [-6.36, -9.6, 29.54], [-3.97, -1.3, 27.87], [-8.8, -9.65, 27.4], [-7.79, -2.94, 50.41], [-1.8, -0.86, 50.22], [-6.59, -0.85, 48.53], [-7.79, -2.94, 46.86], [-1.8, -0.86, 46.23], [-7.79, -2.94, 44.45], [-1.79, -0.86, 43.85], [-6.59, -0.85, 42.18], [-7.79, -2.94, 40.5], [-1.8, -0.86, 39.9], [-7.79, -2.94, 38.12], [-1.79, -0.86, 37.52], [-6.59, -0.85, 35.84], [-7.79, -2.94, 34.17], [-1.8, -0.86, 33.57], [-7.54, -3.36, 31.8], [-1.55, -1.26, 31.21], [-6.36, -1.22, 29.53], [-7.53, -3.3, 27.93], [-1.59, -1.17, 27.36], [-7.79, -7.1, 50.41], [-1.8, -5.02, 50.22], [-6.59, -5.01, 48.53], [-7.79, -7.1, 46.86], [-1.8, -5.02, 46.23], [-7.79, -7.1, 44.45], [-1.79, -5.02, 43.85], [-6.59, -5.01, 42.18], [-7.79, -7.1, 40.5], [-1.8, -5.02, 39.9], [-7.79, -7.1, 38.12], [-1.79, -5.02, 37.52], [-6.59, -5.01, 35.84], [-7.79, -7.1, 34.17], [-1.8, -5.02, 33.57], [-7.53, -7.55, 31.81], [-8.75, -5.42, 31.22], [-6.38, -5.41, 29.6], [-7.53, -7.53, 27.92], [-8.96, -5.73, 27.2], [-4.2, -5.02, 50.41], [-5.39, -2.94, 50.22], [-2.99, -2.93, 48.53], [-4.19, -5.02, 46.86], [-5.39, -2.94, 46.23], [-4.19, -5.02, 44.45], [-5.39, -2.94, 43.85], [-2.99, -2.93, 42.18], [-4.19, -5.02, 40.5], [-5.39, -2.94, 39.9], [-4.19, -5.02, 38.12], [-5.39, -2.94, 37.52], [-2.99, -2.93, 35.84], [-4.19, -5.02, 34.17], [-5.39, -2.94, 33.57], [-3.94, -5.45, 31.82], [-5.15, -3.33, 31.2], [-2.76, -3.34, 29.54], [-3.93, -5.42, 28.0], [-5.21, -3.48, 27.5], [-4.2, -9.18, 50.41], [-5.39, -7.1, 50.22], [-2.99, -7.1, 48.53], [-4.19, -9.18, 46.86], [-5.39, -7.1, 46.23], [-4.19, -9.18, 44.45], [-5.39, -7.1, 43.85], [-2.99, -7.1, 42.18], [-4.19, -9.18, 40.5], [-5.39, -7.1, 39.9], [-4.19, -9.18, 38.12], [-5.39, -7.1, 37.52], [-2.99, -7.1, 35.84], [-4.19, -9.18, 34.17], [-5.39, -7.1, 33.57], [-3.94, -9.62, 31.81], [-5.16, -7.52, 31.21], [-2.77, -7.5, 29.57], [-3.97, -9.52, 27.89], [-5.22, -7.31, 27.47]], "relaxed_positions_A": [[-7.19, -3.09, 7.53], [-5.39, -4.22, 7.19], [-5.39, -1.77, 7.24], [-5.39, -5.64, 8.79], [-7.19, -4.45, 9.05], [-7.19, -1.81, 9.08], [-7.19, -2.65, 11.01], [-5.39, -3.6, 11.01], [-5.4, -1.02, 10.86], [-5.39, -5.2, 12.7], [-7.19, -4.16, 12.7], [-7.19, -1.56, 12.7], [-7.19, -2.6, 14.5], [-5.39, -3.64, 14.5], [-5.39, -1.04, 14.5], [-5.39, -5.2, 16.29], [-7.19, -4.16, 16.29], [-7.19, -1.56, 16.29], [-7.19, -2.6, 18.09], [-5.39, -3.64, 18.09], [-5.39, -1.04, 18.09], [-5.39, -5.2, 19.89], [-7.19, -4.16, 19.89], [-7.19, -1.56, 19.89], [-7.19, -2.65, 21.61], [-5.39, -3.6, 21.58], [-5.38, -1.03, 21.71], [-5.37, -5.48, 23.75], [-7.13, -4.29, 23.55], [-7.28, -1.66, 23.44], [-7.17, -2.86, 25.09], [-5.34, -4.0, 25.42], [-5.44, -1.53, 25.17], [-3.6, -3.09, 7.53], [-1.8, -4.22, 7.19], [-1.8, -1.77, 7.24], [-8.99, -5.64, 8.79], [-3.59, -4.45, 9.05], [-3.6, -1.81, 9.08], [-3.59, -2.65, 11.01], [-1.8, -3.6, 11.01], [-1.8, -1.02, 10.86], [-1.8, -5.2, 12.7], [-3.6, -4.16, 12.7], [-3.6, -1.56, 12.7], [-3.6, -2.6, 14.5], [-1.8, -3.64, 14.5], [-1.8, -1.04, 14.5], [-1.8, -5.2, 16.29], [-3.6, -4.16, 16.29], [-3.6, -1.56, 16.29], [-3.6, -2.6, 18.09], [-1.8, -3.64, 18.09], [-1.8, -1.04, 18.09], [-1.8, -5.2, 19.89], [-3.6, -4.16, 19.89], [-3.6, -1.56, 19.89], [-3.59, -2.65, 21.61], [-1.79, -3.65, 21.67], [-1.82, -1.02, 21.67], [-9.0, -5.42, 23.66], [-3.65, -4.28, 23.5], [-3.52, -1.65, 23.48], [-3.57, -2.85, 25.09], [-1.83, -3.98, 25.25], [-1.74, -1.47, 25.35], [-7.19, -8.3, 7.53], [-5.39, -9.43, 7.19], [-5.39, -6.97, 7.24], [-1.8, -0.44, 8.79], [-7.19, -9.65, 9.05], [-7.19, -7.01, 9.08], [-7.19, -7.86, 11.01], [-5.39, -8.8, 11.01], [-5.4, -6.22, 10.86], [-1.8, 0.0, 12.7], [-7.19, -9.36, 12.7], [-7.19, -6.76, 12.7], [-7.19, -7.8, 14.5], [-5.39, -8.84, 14.5], [-5.39, -6.24, 14.5], [-1.8, 0.0, 16.29], [-7.19, -9.36, 16.29], [-7.19, -6.76, 16.29], [-7.19, -7.8, 18.09], [-5.39, -8.84, 18.09], [-5.39, -6.24, 18.09], [-1.8, 0.0, 19.89], [-7.19, -9.36, 19.89], [-7.19, -6.76, 19.89], [-7.19, -7.84, 21.63], [-5.39, -8.83, 21.67], [-5.4, -6.21, 21.74], [-1.79, -0.23, 23.64], [-7.24, -9.48, 23.47], [-7.19, -6.85, 23.52], [-7.17, -8.1, 25.11], [-5.42, -9.2, 25.18], [-5.35, -6.75, 25.39], [-3.6, -8.3, 7.53], [-8.99, -9.43, 7.19], [-8.99, -6.97, 7.24], [-5.39, -0.44, 8.79], [-3.59, -9.65, 9.05], [-3.6, -7.01, 9.08], [-3.59, -7.86, 11.01], [-8.99, -8.8, 11.01], [-8.99, -6.22, 10.86], [-5.39, 0.0, 12.7], [-3.6, -9.36, 12.7], [-3.6, -6.76, 12.7], [-3.6, -7.8, 14.5], [-8.99, -8.84, 14.5], [-8.99, -6.24, 14.5], [-5.39, 0.0, 16.29], [-3.6, -9.36, 16.29], [-3.6, -6.76, 16.29], [-3.6, -7.8, 18.09], [-8.99, -8.84, 18.09], [-8.99, -6.24, 18.09], [-5.39, 0.0, 19.89], [-3.6, -9.36, 19.89], [-3.6, -6.76, 19.89], [-3.59, -7.83, 21.62], [-8.99, -8.81, 21.59], [-8.99, -6.23, 21.71], [-5.39, -0.25, 23.64], [-3.54, -9.48, 23.51], [-3.6, -6.87, 23.49], [-3.57, -8.12, 25.1], [-8.95, -9.22, 25.37], [-9.05, -6.67, 25.31], [-3.61, -1.21, 50.44], [-8.4, -9.53, 50.26], [-6.0, -9.53, 48.56], [-3.6, -1.21, 46.89], [-8.4, -9.53, 46.26], [-3.6, -1.21, 44.49], [-8.4, -9.53, 43.88], [-6.0, -9.53, 42.21], [-3.6, -1.21, 40.53], [-8.4, -9.53, 39.93], [-3.6, -1.21, 38.15], [-8.4, -9.53, 37.55], [-6.0, -9.53, 35.88], [-3.6, -1.21, 34.2], [-8.4, -9.53, 33.6], [-3.96, -1.28, 31.86], [-8.73, -9.59, 31.25], [-6.33, -9.62, 29.56], [-3.94, -1.32, 27.86], [-8.77, -9.68, 27.39], [-7.2, -3.29, 50.44], [-1.21, -1.21, 50.26], [-6.0, -1.21, 48.56], [-7.2, -3.29, 46.89], [-1.21, -1.21, 46.26], [-7.2, -3.29, 44.49], [-1.2, -1.21, 43.88], [-6.0, -1.21, 42.21], [-7.2, -3.29, 40.53], [-1.21, -1.21, 39.93], [-7.2, -3.29, 38.15], [-1.2, -1.21, 37.55], [-6.0, -1.21, 35.88], [-7.2, -3.29, 34.2], [-1.21, -1.21, 33.6], [-7.57, -3.34, 31.86], [-1.54, -1.27, 31.24], [-6.32, -1.24, 29.57], [-7.5, -3.3, 27.92], [-1.56, -1.16, 27.35], [-7.2, -7.45, 50.44], [-1.21, -5.37, 50.26], [-6.0, -5.37, 48.56], [-7.2, -7.45, 46.89], [-1.21, -5.37, 46.26], [-7.2, -7.46, 44.49], [-1.2, -5.37, 43.88], [-6.0, -5.37, 42.21], [-7.2, -7.45, 40.53], [-1.21, -5.37, 39.93], [-7.2, -7.46, 38.15], [-1.2, -5.37, 37.55], [-6.0, -5.37, 35.88], [-7.2, -7.45, 34.2], [-1.21, -5.37, 33.6], [-7.57, -7.53, 31.86], [-8.75, -5.42, 31.25], [-6.35, -5.42, 29.61], [-7.5, -7.55, 27.92], [-8.91, -5.72, 27.24], [-3.61, -5.37, 50.44], [-4.8, -3.29, 50.26], [-2.4, -3.29, 48.56], [-3.6, -5.37, 46.89], [-4.81, -3.29, 46.26], [-3.6, -5.37, 44.49], [-4.8, -3.29, 43.88], [-2.4, -3.29, 42.21], [-3.6, -5.37, 40.53], [-4.81, -3.29, 39.93], [-3.6, -5.37, 38.15], [-4.8, -3.29, 37.55], [-2.4, -3.29, 35.88], [-3.6, -5.37, 34.2], [-4.81, -3.29, 33.6], [-3.98, -5.43, 31.88], [-5.14, -3.34, 31.24], [-2.73, -3.35, 29.56], [-3.92, -5.43, 27.99], [-5.16, -3.47, 27.48], [-3.61, -9.53, 50.44], [-4.8, -7.45, 50.26], [-2.4, -7.45, 48.56], [-3.6, -9.53, 46.89], [-4.81, -7.45, 46.26], [-3.6, -9.54, 44.49], [-4.8, -7.45, 43.88], [-2.4, -7.45, 42.21], [-3.6, -9.53, 40.53], [-4.81, -7.45, 39.93], [-3.6, -9.54, 38.15], [-4.8, -7.45, 37.55], [-2.4, -7.45, 35.88], [-3.6, -9.53, 34.2], [-4.81, -7.45, 33.6], [-3.98, -9.6, 31.87], [-5.16, -7.52, 31.25], [-2.75, -7.51, 29.6], [-3.94, -9.53, 27.88], [-5.17, -7.36, 27.48]], "largest_force_eV_per_A": 0.077}, "notes_on_the_results": {"warnings": ["In the slab of ThCu₂P₂, the elements' potentials have shifted from the bulk's by amounts that differ by 0.53 eV, and their mean places its edges."]}, "run_times": ["structure search with the learned potential PET-MAD and D3 (232 atoms): 410 s on 16 vCPUs (Intel Xeon).", "r²SCAN+rVV10 potentials and edges of a bulk crystal in our DFT code, 2 runs (5 to 6 atoms): 4 to 8 s each on 16 vCPUs (AMD EPYC).", "HSE06 band edges of a bulk crystal in our DFT code, 2 runs (5 to 6 atoms): 6 to 13 s each on 16 vCPUs (AMD EPYC, Intel Xeon).", "r²SCAN+rVV10 relaxation of a slab in our DFT code, 3 runs (100 to 232 atoms): 141 to 1,759 s each on 16 vCPUs (Intel Xeon).", "r²SCAN+rVV10 single point of a slab in our DFT code, 3 runs (100 to 232 atoms): 84 to 489 s each on 16 vCPUs (Intel Xeon)."]}